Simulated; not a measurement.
{"reaction": "HfCpCl3 + Si(NH2)(OSiH3)3 → Hf(NH2)Cl3 + Si(OSiH3)3(cyclo[CHCHCHCHCH])", "site": "Si(NH2)(OSiH3)3 stands for an amino group on oxide. The surface is silicon oxynitride.", "what": "Exchange. It breaks Hf–C and Si–N, and makes Hf–N and Si–C.", "abbreviations": {"Cp": "cyclopentadienyl, C5H5"}, "about": "In area-selective deposition, unwanted growth often starts at a few sites or flaws of the surface that should stay bare. This is one first reaction at such a site, of a precursor, a fragment of one, an inhibitor, a co-reactant or a by-product. The second reactant is a small molecule that stands for one site of a surface, and its other groups only cap the bonds that would go on into the solid. It's free in the gas, so it lacks the solid's stiffness, crowding and neighbouring sites, and a cap that bends round and binds can set a value or a trend. Each molecule is taken as a monomer, though some dimerise, as many of Al's do. The entropies and rates are those of two free molecules, so they don't give a chance of sticking to a surface. The reaction was listed by rule, so the same pair may react faster in another way, and its molecules may never have been made. A complex may be held by a cap, and needn't be the lowest. Formulas show which atoms were joined at the start, and no multiple bonds.", "method": {"program": "PySCF 2.15.1, in Gaussian basis sets with density fitting. Elements beyond Kr have scalar-relativistic core potentials, and lighter ones no relativity.", "search": "The learned potential OrbMol-v2 searched each molecule's shapes, conformers and spins. It sought the path from random guesses with the bonds half made, and by drawing the free molecules together, and followed each saddle down on both sides. Isomers of one complex are taken to interconvert freely.", "structures": "The lowest few forms of each molecule and the lowest path's saddles were relaxed in ωB97X-D3(BJ), in def2-TZVP with def2-SVP on C and H. So were that path's intermediates, and the reactants' complex and the deepest one where the potential binds them by over 34 kJ/mol, in one whole spin. That functional also gave the harmonic vibrations (by finite differences), the dipoles, the Mayer bond orders and the Hirshfeld charges, whose free atoms are spherical, spin-restricted Hartree–Fock ones.", "energies": "Single points on those structures in def2-TZVPD, with no counterpoise correction. ωB97M-V is the main method, and each molecule has the spin that is lowest in it. Open shells are unrestricted, and so is a singlet saddle, pair's complex or molecule with a partly filled d shell, where ωB97X-D3(BJ) finds that lower. Those states were tested for stability only in that functional, from which the others start. The d⁰ molecules of Cr, Ru and Os were tested too, unless a doubt says otherwise, but are taken as open shells only where all four functionals prefer that by 8 kJ/mol or more, since exact exchange favours it. Other singlet molecules are restricted and untested. r²SCAN has no exact exchange, and usually puts barriers too low. Spin–orbit coupling is left out, but for the levels of free O, OH and halogen atoms, which are from separate first-order PBE0 runs in our DFT code.", "thermal_terms": "Ideal gases at 1 bar, of rigid rotors with unscaled harmonic vibrations, each in one conformer. The entropy of modes under about 100 cm⁻¹ is damped by Grimme's formula. All the methods share these terms.", "rates": "Transition-state theory from the free reactants over each saddle, with Eckart's tunnelling. That is in series with their meeting, as hard spheres 5 Å across, and with the products' parting, by detailed balance with such a meeting (or for a single product, with its falling apart at kT/h). They're forward rates, in the limit of high pressure, with any complex in a steady state. An error of 10 kJ/mol changes one eightfold at 300 °C. The shared entropies' error can be tenfold too, and isn't in the spread."}, "known_errors": ["Against measurements on small molecules, ωB97M-V missed three of our five marks. Its reaction enthalpies are off by 7 kJ/mol on average (8%) in 27 cases with no transition metal, which passed, and by 20 (24%) in 14 with one, which missed. Its 16 rates of abstraction are off threefold on average, which passed. Its 12 other rates are off twentyfold, and their changes between like cases by 106%, which missed. The worst are its only two of transition metals: Ti(NMe2)4 with NH3 is ten million times too slow, for no known reason, and Fe(CO)4 with H2, which changes spin, 20,000 times too fast. Its 20 activation energies are off by 7 kJ/mol (42%), which missed. In that order CCSD(T), which lacks that Ti case, is off by 6%, 16%, elevenfold, eightfold and 21%. Four more cases have no calculated rate. Nearly all the rates are of silanes and germanes, and none is of Mo, W, Ru, Rh or Ir, nor of an exchange between centres, a silylation, an addition to an oxo or a transfer of O.", "In 47 random cases with a rate, most of them small, a separate search from other random starts gave one over ten times higher in 1 (2%), by 300,000 times, and over ten times lower in 2.", "DFT refines only the potential's lowest saddle for a stage, unless that fails. ", "No site's model was checked against a measurement on a surface. So a small difference between two sites may be chance."], "molecules": {"HfCpCl3": {"spin": "singlet", "reacting_bonds": ["Hf–C 2.47 Å, order 0.37; summed over that group's 5 donor atoms, 1.82"], "charges_e": ["Hf +0.56"], "dipole_D": 4.32, "symmetry_number": 1}, "Si(NH2)(OSiH3)3": {"spin": "singlet", "reacting_bonds": ["Si–N 1.70 Å, order 1.31"], "charges_e": ["Si +0.58"], "dipole_D": 1.16, "symmetry_number": 1}, "Hf(NH2)Cl3": {"spin": "singlet", "reacting_bonds": ["Hf–N 2.00 Å, order 1.21"], "charges_e": ["Hf +0.70"], "dipole_D": 2.76, "symmetry_number": 1}, "Si(OSiH3)3(cyclo[CHCHCHCHCH])": {"spin": "singlet", "reacting_bonds": ["Si–C 1.87 Å, order 0.98"], "charges_e": ["Si +0.56"], "dipole_D": 0.71, "symmetry_number": 1}}, "reaction_enthalpy_at_298_K_kJ_mol": {"ωB97M-V": 134.3, "PW6B95-D3(BJ)": 139.2, "PBE0-D3(BJ)": 129.6, "r²SCAN-D4": 125.0, "range": "14.2 kJ/mol, 11% of their mean size", "signs": "agree"}, "of_which_zero_point_kJ_mol": -6.4, "reaction_entropy_at_298_K_J_mol_K": 13.5, "ωB97M-V_reaction_free_energy_at_1_bar_kJ_mol": {"100 °C": 129.2, "200 °C": 127.8, "300 °C": 126.2, "400 °C": 124.7}, "paths": [{"whole_spin": "singlet", "tries": 248, "path": "The lowest found. A lower one may exist.", "stages": [{"saddle_between": "the reactants' complex and the products' complex, by descents on the potential, whose saddle is like this one", "imaginary_mode_cm-1": "99i", "enthalpy_over_the_free_reactants_at_298_K_kJ_mol": {"ωB97M-V": 96.8, "PW6B95-D3(BJ)": 90.3, "PBE0-D3(BJ)": 93.0, "r²SCAN-D4": 96.0, "range": "6.5 kJ/mol, 7% of their mean size", "signs": "agree"}, "of_which_zero_point_kJ_mol": 8.0, "entropy_at_298_K_J_mol_K": -262.3, "parting": ["Hf–C 2.52 Å, order 0.45; summed over that group's 5 donor atoms, 0.62", "Si–N 1.82 Å, order 1.01"], "forming": ["Hf–N 2.24 Å, order 0.63", "Si–C 2.56 Å, order 0.27"], "other_bonds_between_the_two": ["Hf–O 2.29 Å, order 0.33", "C–Si 2.51 Å, order 0.29"], "charge_on_the_first_reactants_atoms_e": -0.11, "structure_Å": "Hf 0.00 0.00 0.00; C -2.18 -0.51 -2.13; H -1.67 -1.17 -2.83; C -2.30 -0.74 -0.72; H -2.03 -1.68 -0.23; C -3.26 0.19 -0.22; H -3.58 0.26 0.82; C -3.68 1.01 -1.27; H -4.39 1.83 -1.20; C -3.01 0.60 -2.46; H -3.22 0.97 -3.46; Cl -0.86 0.07 2.19; Cl 2.00 1.18 0.49; Cl 0.72 -2.24 -0.35; N -0.85 1.83 -0.97; H -1.82 1.98 -0.72; H -0.32 2.68 -0.79; Si -0.57 1.34 -2.70; O -0.02 2.82 -3.14; Si 0.33 3.41 -4.64; H 1.41 2.62 -5.28; H -0.88 3.37 -5.51; H 0.77 4.81 -4.47; O 0.63 0.27 -2.18; Si 1.66 -0.66 -3.14; H 0.91 -1.83 -3.64; H 2.09 0.20 -4.26; H 2.81 -1.04 -2.30; O -0.81 0.74 -4.22; Si -1.54 0.20 -5.57; H -0.60 0.38 -6.71; H -2.79 0.96 -5.82; H -1.86 -1.24 -5.41"}]}], "rates": {"°C": [100, 200, 300, 400], "log10_rate_constant_cm3_per_molecule_and_s": {"ωB97M-V": [-33.6, -30.5, -28.4, -26.9], "PW6B95-D3(BJ)": [-32.7, -29.8, -27.8, -26.4], "PBE0-D3(BJ)": [-33.1, -30.1, -28.0, -26.6], "r²SCAN-D4": [-33.5, -30.4, -28.3, -26.8], "range": [0.9, 0.7, 0.6, 0.5]}, "ωB97M-V_log10_chance_per_collision": [-23.9, -20.8, -18.8, -17.3], "ωB97M-V_limited_at_300_°C_by": "a saddle", "ωB97M-V_tunnelling_factor_at_the_highest_saddle": [1.0, 1.0, 1.0, 1.0]}, "doubts": ["Some of these results are doubtful; see the notes after them."], "notes_on_the_results": {"doubts": ["The highest saddle is also held by another of the model's groups (Hf–O 2.29 Å, order 0.33). Unless that is a neighbouring group of the site itself, a surface may not offer it, so the saddle may lie too low."]}, "run_times": ["search over shapes, conformers and spins, with the learned potential OrbMol-v2, 3 runs (7 to 19 atoms): 20 to 65 s each on 4 vCPUs (AMD EPYC, Intel Xeon).", "ωB97X-D3(BJ) relaxations and vibrations, and single points in four functionals, in PySCF, 2 runs (7 to 14 atoms): 221 to 1,043 s each on 8 vCPUs (AMD EPYC).", "ωB97X-D3(BJ) relaxations and vibrations, and single points in four functionals, in PySCF, 2 runs (19 to 26 atoms): 1,183 to 2,479 s each on 16 vCPUs (AMD EPYC).", "search over shapes, conformers and spins, with the learned potential OrbMol-v2 (26 atoms): 172 s on 16 vCPUs (AMD EPYC).", "search for a reaction's path, with the learned potential OrbMol-v2, 2 runs (33 atoms): 3,289 to 3,695 s each on 16 vCPUs (AMD EPYC).", "ωB97X-D3(BJ) saddle search and vibrations, and single points in four functionals, in PySCF (33 atoms): 7,556 s on 32 vCPUs (AMD EPYC).", "ωB97X-D3(BJ) relaxation of a complex, its vibrations, and single points in four functionals, in PySCF (33 atoms): 14,025 s on 32 vCPUs (AMD EPYC)."]}